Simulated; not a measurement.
{"material": "I4₁/amd Mg₂NF(001) on Pm-3m ScF₃(100)", "family": "junctions of semiconductors and insulators", "design": {"substrate": "ScF3", "film": "Mg2NF", "fit": 1}, "method": "One abrupt interface between two stoichiometric slabs in vacuum, at 0 K, with the film strained to the substrate. Indices are on the axes of each space group's standard setting. Each crystal was relaxed beforehand in r²SCAN+rVV10 in VASP. The learned potential PET-MAD ranked its faces and endings, and with D3 chose the arrangement, and but for magnetic metals and some other magnets set the film's thinning and inner displacements and each slab's far face, which DFT holds as they are. r²SCAN+rVV10 in our DFT code (PAW, 480 eV, dipole correction) relaxed up to 6 Å on each side of the interface, and the same atoms of each slab alone, for up to three pairs of endings. The values are those of the pair with the highest work of separation less the cost of its two cuts, which is the potential's less what the bare slabs gain in DFT. Band edges are those of the unstrained bulk crystals in HSE06, plus any spin–orbit shift from r²SCAN in VASP, lined up by the atoms' potentials in each slab's middle, and followed to the interface along any field there.", "check_against_measurements": {"summary": "The valence offsets were compared with published measurements on 103 pairs, whatever face was measured, and the conduction offsets on 40, many of them derived from measured gaps. They were 0.91 and 0.93 eV off (root mean square). Half of the valence offsets were within 0.38 eV, but 19 missed by over 1 eV, and the worst by 3.9 eV. Sorted afterwards, those with a face that is said to be made neutral by a partly filled plane, or with a warning of a field, did no better than predicting no change, and those with a gap of over 6 eV were about 1.2 eV off. The work and the dipole are unchecked. About a fifth of the library was added after this comparison: most of its magnets, ordered alloys and semimetals, every crystal of over 24 atoms, and those with Pr, Nd or a noble gas.", "properties": {"valence offset": {"bar": "missed, with a mean error in a change of 0.92 eV, against a bar of 0.35 and 1.76 for predicting no change", "least_change_taken_as_resolved": "0.95 eV"}, "conduction offset": {"bar": "missed, with a mean error in a change of 0.70 eV, against a bar of 0.35 and 1.42 for predicting no change", "least_change_taken_as_resolved": "0.95 eV"}}}, "known_limit": "Our DFT code often warns that a k-mesh, which is shifted off Γ, lacks the crystal's symmetry. For 107 bulk crystals with that warning, the HSE06 gaps were within 0.1 eV of VASP's. Its effect on the slabs is untested.", "warnings": ["Nothing tests how far the two crystals would react in time, or whether this interface could be grown. Other faces, endings or oxygen contents can give very different values."], "caution": "Some of these results are doubtful; see the notes after them.", "substrate": {"formula": "ScF3", "space_group": "Pm-3m", "lattice_lengths_A": [4.032, 4.032, 4.032], "face": "(100)", "cells_in_the_ending": 2, "outer_planes_before_relaxing": "F, Sc₂F₄ at 2.0 Å", "on_the_relaxed_bare_face": "each element's outermost atom lies at a depth of 0.0 Å for F and 1.8 Å for Sc", "hse06_gap_eV": 8.79, "r2scan_rvv10_gap_without_spin_orbit_coupling_eV": 6.98, "spin_orbit_coupling_included": false, "bare_ionisation_energy_eV": 11.94, "bare_electron_affinity_eV": 3.15}, "film": {"formula": "Mg2NF", "space_group": "I4_1/amd", "lattice_lengths_A": [4.156, 4.156, 9.986], "face": "(001)", "cells_in_the_ending": 1, "outer_planes_before_relaxing": "Mg, NF at 0.4 Å, Mg at 0.7 Å, Mg at 2.5 Å", "on_the_relaxed_bare_face": "each element's outermost atom lies at a depth of 0.0 Å for F, 0.1 Å for Mg and 0.5 Å for N", "note": "The lattice lengths are the unstrained crystal's, and the bare levels the strained film's.", "hse06_gap_eV": 3.67, "r2scan_rvv10_gap_without_spin_orbit_coupling_eV": 2.93, "spin_orbit_coupling_included": false, "bare_ionisation_energy_eV": 4.45, "bare_electron_affinity_eV": 0.78}, "fit": "2 cells of Mg₂NF(001) on 2 of ScF₃(100), with [1-10] along [011], in 32.5 Å² and 104 atoms; the film is strained by −3.0% and −3.0% in the plane and +2.8% along its normal", "values": {"valence_offset_eV": 6.24, "conduction_offset_eV": 1.12, "work_of_separation_J_per_m2": 0.78, "shortest_distance_across_A": 2.0, "interface_dipole_eV": -1.25, "alignment": "staggered (type II), with the lower conduction edge in ScF₃ and the higher valence edge in Mg₂NF"}, "standard_errors": {}, "definitions": {"valence_offset_eV": "The film's valence edge less the substrate's.", "conduction_offset_eV": "The film's conduction edge less the substrate's.", "work_of_separation_J_per_m2": "The energy to part the interface into two relaxed slabs, with the film still strained.", "shortest_distance_across_A": "The shortest distance between an atom of the substrate and one of the film.", "interface_dipole_eV": "How far joining raises the film's levels against the substrate's, from where a common vacuum level puts them."}, "search": ["the learned potential PET-MAD, with D3's dispersion, relaxed 32 placings, and has a work of separation of 0.99 J/m² for this one", "ScF₃(100) is made neutral by a partly filled outer plane, and ends, before relaxing and in 2 cells of its face, in F, Sc₂F₄ at 2.0 Å", "Mg₂NF ends, before relaxing and in one cell of its face, in Mg, NF at 0.4 Å, Mg at 0.7 Å, Mg at 2.5 Å"], "other_endings": [], "bonding": "shortest distance across 2.00 Å (F–Sc, the film's atom first); contacts within 1.17 times their covalent radii and 0.7 Å of both atoms' shortest: F–Sc 3.1 per nm² at 2.00 Å, Mg–F 6.2 per nm² at 2.14–2.21 Å", "structure": {"cell_A": [[4.032, 4.032, 0.0], [-4.032, 4.032, 0.0], [0.0, 0.0, 53.76]], "symbols": "F Sc F F Sc F F F F Sc F F Sc F F F F Sc F F Sc F F F F Sc F F Sc F F F F Sc F F Sc F F F Mg N F Mg Mg N F Mg Mg N F Mg Mg N F Mg Mg N F Mg Mg N F Mg Mg N F Mg Mg N F Mg Mg N F Mg Mg N F Mg Mg N F Mg Mg N F Mg Mg N F Mg Mg N F Mg Mg N F Mg Mg N F Mg", "substrate_atoms": 40, "positions_from_the_learned_potential_A": [[0.01, 0.03, 6.8], [-0.0, 8.06, 8.63], [1.97, 4.04, 8.71], [-0.02, 6.0, 8.71], [-0.0, 4.03, 8.93], [-1.97, 4.02, 8.73], [0.01, 2.06, 8.73], [4.03, 4.03, 10.82], [0.0, 4.04, 10.85], [0.0, 0.0, 12.85], [2.02, 4.03, 12.85], [-0.0, 6.05, 12.85], [0.0, 4.03, 12.85], [-2.02, 4.03, 12.85], [0.0, 2.02, 12.85], [0.0, 0.0, 14.86], [0.0, 4.03, 14.86], [0.0, 0.0, 16.88], [2.02, 4.03, 16.88], [-0.0, 6.05, 16.88], [0.0, 4.03, 16.88], [-2.02, 4.03, 16.88], [0.0, 2.02, 16.88], [0.0, 0.0, 18.89], [0.0, 4.03, 18.89], [0.0, 0.0, 20.91], [2.02, 4.03, 20.91], [-0.0, 6.05, 20.91], [0.0, 4.03, 20.91], [-2.02, 4.03, 20.91], [0.0, 2.02, 20.91], [0.0, 0.03, 23.0], [-0.0, 4.01, 22.94], [-4.02, 4.03, 24.99], [2.02, 4.03, 24.93], [0.0, 6.05, 25.19], [0.01, 4.03, 24.9], [-2.01, 4.03, 24.94], [0.01, 2.01, 25.3], [0.01, 4.06, 26.88], [-2.0, 6.05, 46.87], [0.02, 6.05, 46.39], [-2.0, 4.03, 46.96], [0.02, 4.03, 46.13], [0.02, 6.05, 44.29], [0.02, 4.03, 43.89], [-2.0, 6.05, 43.76], [2.04, 4.03, 43.44], [0.02, 4.04, 41.71], [-2.0, 4.04, 41.31], [0.02, 6.05, 41.31], [-2.0, 6.05, 40.9], [-2.0, 4.04, 39.15], [-2.0, 6.05, 38.74], [0.02, 4.04, 38.74], [0.02, 2.02, 38.33], [-2.0, 6.05, 36.58], [0.02, 6.05, 36.18], [-2.0, 4.03, 36.18], [0.02, 4.04, 35.77], [0.02, 6.05, 34.02], [0.02, 4.04, 33.61], [-2.0, 6.05, 33.61], [2.04, 4.04, 33.2], [0.02, 4.04, 31.37], [-2.04, 4.04, 31.07], [0.02, 6.04, 31.18], [-2.0, 6.05, 30.66], [-1.94, 4.03, 28.9], [-2.01, 6.05, 28.51], [0.02, 4.05, 29.21], [0.02, 2.12, 27.88], [-2.0, 2.02, 46.87], [0.02, 2.02, 46.39], [2.03, 4.03, 46.96], [-4.01, 4.03, 46.13], [0.02, 2.02, 44.29], [-4.01, 4.03, 43.89], [-2.0, 2.02, 43.76], [-2.0, 4.03, 43.44], [-4.01, 4.04, 41.71], [2.04, 4.04, 41.31], [0.02, 2.02, 41.31], [-2.0, 2.02, 40.9], [2.04, 4.04, 39.15], [-2.0, 2.02, 38.74], [-4.01, 4.04, 38.74], [0.02, 6.05, 38.33], [-2.0, 2.02, 36.58], [0.02, 2.02, 36.18], [2.04, 4.03, 36.18], [-4.01, 4.04, 35.77], [0.02, 2.02, 34.02], [-4.01, 4.04, 33.61], [-2.0, 2.02, 33.61], [-2.0, 4.04, 33.2], [-4.01, 4.04, 31.49], [2.08, 4.04, 31.07], [0.02, 2.04, 31.19], [-2.0, 2.02, 30.66], [1.98, 4.03, 28.9], [-1.99, 2.02, 28.51], [0.0, 8.03, 27.07], [0.02, 5.95, 27.91]], "relaxed_positions_A": [[0.01, 0.03, 6.8], [-0.0, 8.06, 8.63], [1.97, 4.04, 8.71], [-0.02, 6.0, 8.71], [-0.0, 4.03, 8.93], [-1.97, 4.02, 8.73], [0.01, 2.06, 8.73], [4.03, 4.03, 10.82], [0.0, 4.04, 10.85], [0.0, 0.0, 12.85], [2.02, 4.03, 12.85], [0.0, 6.05, 12.85], [0.0, 4.03, 12.85], [-2.02, 4.03, 12.85], [0.0, 2.02, 12.85], [0.0, 0.0, 14.86], [0.0, 4.03, 14.86], [0.0, 0.0, 16.88], [2.02, 4.03, 16.88], [0.0, 6.05, 16.88], [0.0, 4.03, 16.88], [-2.02, 4.03, 16.88], [0.0, 2.02, 16.88], [0.0, 0.0, 18.89], [0.0, 4.03, 18.89], [0.0, 0.0, 20.91], [2.02, 4.03, 20.91], [0.0, 6.05, 20.91], [0.0, 4.03, 20.91], [-2.02, 4.03, 20.91], [0.0, 2.02, 20.91], [0.0, 0.06, 22.93], [0.0, 3.9, 22.89], [-4.03, 3.97, 24.97], [2.02, 3.97, 24.85], [0.01, 5.99, 24.82], [0.01, 3.97, 24.87], [-2.01, 3.97, 24.85], [0.01, 1.96, 25.23], [0.01, 4.16, 26.84], [-2.01, 6.09, 47.07], [0.01, 6.09, 46.58], [-2.01, 4.08, 47.15], [0.01, 4.08, 46.33], [0.01, 6.1, 44.48], [0.01, 4.08, 44.08], [-2.0, 6.09, 43.95], [2.03, 4.08, 43.64], [0.01, 4.08, 41.91], [-2.0, 4.08, 41.5], [0.01, 6.1, 41.5], [-2.0, 6.1, 41.09], [-2.0, 4.08, 39.34], [-2.0, 6.1, 38.93], [0.01, 4.08, 38.93], [0.01, 2.07, 38.53], [-2.0, 6.1, 36.78], [0.01, 6.1, 36.37], [-2.0, 4.08, 36.37], [0.01, 4.08, 35.96], [0.01, 6.1, 34.21], [0.01, 4.08, 33.8], [-2.0, 6.1, 33.8], [2.03, 4.08, 33.39], [0.01, 4.09, 31.58], [-2.04, 4.08, 31.23], [0.01, 6.08, 31.29], [-2.01, 6.1, 30.83], [-1.98, 4.09, 29.08], [-2.03, 6.1, 28.64], [0.01, 4.11, 29.21], [0.01, 2.33, 28.08], [-2.01, 2.06, 47.07], [0.01, 2.06, 46.58], [2.03, 4.08, 47.15], [-4.02, 4.08, 46.33], [0.01, 2.06, 44.48], [-4.02, 4.08, 44.08], [-2.0, 2.06, 43.95], [-2.0, 4.08, 43.64], [-4.02, 4.08, 41.91], [2.03, 4.08, 41.5], [0.01, 2.06, 41.5], [-2.0, 2.07, 41.09], [2.03, 4.08, 39.34], [-2.0, 2.07, 38.93], [-4.02, 4.08, 38.93], [0.01, 6.1, 38.53], [-2.0, 2.06, 36.78], [0.01, 2.07, 36.37], [2.03, 4.08, 36.37], [-4.02, 4.08, 35.96], [0.01, 2.07, 34.21], [-4.02, 4.08, 33.8], [-2.0, 2.07, 33.8], [-2.0, 4.08, 33.39], [-4.02, 4.08, 31.69], [2.07, 4.08, 31.23], [0.01, 2.08, 31.31], [-2.0, 2.07, 30.83], [2.01, 4.09, 29.08], [-1.98, 2.07, 28.64], [0.01, 7.74, 26.95], [0.01, 5.95, 28.01]], "largest_force_eV_per_A": 0.032}, "notes_on_the_results": {"warnings": ["ScF₃'s bare levels, and so the dipole, are those of its partly filled plane, and may be far from a real surface's. So may the line-up, where the crystals hardly bond.", "In the slab of Mg₂NF, the elements' potentials have shifted from the bulk's by amounts that differ by 0.25 eV, and their mean places its edges.", "The joined cell has rearranged, moving an atom of F in Mg₂NF by 1.8 Å, and another search could end elsewhere.", "The crystals have begun to react or mix, and the values include that. These atoms have lost at least half of their shortest bonds to their own crystal, and are bonded to the other: 1 F of Mg₂NF (from Mg to Sc)."]}, "run_times": ["structure search with the learned potential PET-MAD and D3 (104 atoms): 223 s on 16 vCPUs (AMD EPYC).", "r²SCAN+rVV10 potentials and edges of a bulk crystal in our DFT code, 2 runs (4 to 8 atoms): 4 to 6 s each on 16 vCPUs (AMD EPYC).", "HSE06 band edges of a bulk crystal in our DFT code, 2 runs (4 to 8 atoms): 4 to 5 s each on 16 vCPUs (AMD EPYC).", "r²SCAN+rVV10 relaxation of a slab in our DFT code, 3 runs (40 to 104 atoms): 71 to 770 s each on 16 vCPUs (Intel Xeon).", "r²SCAN+rVV10 single point of a slab in our DFT code, 3 runs (40 to 104 atoms): 27 to 94 s each on 16 vCPUs (Intel Xeon)."]}